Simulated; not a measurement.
{"title": "Ordered monolayers of R–SH (R = 1H,1H,2H,2H-perfluorodecyl) on bare MgO(100)", "method": "Plane-wave PAW DFT in VASP 6.6.1, at 0 K with no vibrations. rev-vdW-DF2 relaxed the structures, and r²SCAN+rVV10, optB88-vdW and BEEF-vdW are single points on those. The three vdW-DFs use VASP's recommended PAW datasets at 500 eV, and r²SCAN+rVV10 harder ones at 600 eV. The single points have real-space projectors, a dipole correction and on a metal a finer mesh of k-points than the relaxations. Smearing is Gaussian, of 0.15 eV on a metal and otherwise 0.03, and energies are extrapolated to none. At each density, rigid molecules with extended chains were packed from random starts, the learned potential PET-MAD-S with D3 relaxed and varied the best of those, and DFT relaxed the lowest few. The free molecule is the lowest of up to four conformers, with its chain extended. A second search on the potential began from the lowest arrangements of the heads and their protons that it had found with ethyl tails.", "known_errors": "This kind of calculation missed our marks against measured monolayers, each of which was compared at its measured density, or else at the one with the lowest energy per molecule. For 33 layers the change of work function was off by 0.5 to 0.6 eV (69 to 87%, by the functional), mostly too negative, which is about as poor as guessing one value. Only 8 of those were measured from a clean face, and there rev-vdW-DF2 was off by 0.4 eV (56%). The tilts of 22 were off by 23° (109%), mostly too large. The thicknesses of 13 were off by 18%, and the densities of 18 by 19%, both mostly too small. The energies are unchecked. A second, harder search of 55 random layers found a packing over 0.1 eV lower for 3 of them, by up to 0.3 eV (16%). It moved their changes of work function, which depend strongly on the packing, by about 0.14 eV (12%) on average, and by up to 1.6 eV. Finer k-points moved 16 layers' energies by at most 0.02 eV (0.3% on average). The layer is a perfect crystal with at most three molecules in its cell, on a flat face. So small a cell can space the heads unevenly, which overstates a layer's crowding. A real layer has disordered chains, domains and pinholes, and may rebuild the face, as thiolates do on Cu, Ag and Au by binding adatoms. The search started from the stated form of the head, with acidic protons free to move, so another form may be lower. No barrier to forming the layer, or to its falling apart, was calculated. The energies leave out the entropy that a gas loses on binding, and any solvent, so they don't by themselves say which density forms. ", "face": {"name": "bare MgO(100)", "made": "The slab was cut from the bulk crystal, with 3 planes, of which the lowest is held. Its back is bare and relaxed. It keeps the lattice constants of r²SCAN+rVV10, and was relaxed again in each layer's own cell."}, "molecule": {"formula": "C₁₀H₅F₁₇S", "smiles": "SCCC(F)(F)C(F)(F)C(F)(F)C(F)(F)C(F)(F)C(F)(F)C(F)(F)C(F)(F)F", "R": "1H,1H,2H,2H-perfluorodecyl"}, "equation": "R–SH → RS* + H*", "notation": "* marks what is on the face, and a negative energy is downhill from the clean face and the gas. The H* is on one of the face's anions. A tilt is from the face's normal, and the thickness runs from the clean face's highest atom to each molecule's highest, both other than H, and is averaged over the cell's molecules. The change of work function is that of the vacuum level over the face, against that under the slab. It leaves out band bending.", "layers": [{"molecules_per_nm²": 3.79, "area_per_molecule_Å²": 26.4, "molecules_in_the_cell": 2, "k_points": "3×2", "energy_of_the_equation_per_molecule_eV": {"rev-vdW-DF2": -1.23, "r²SCAN+rVV10": -1.5, "optB88-vdW": -1.8, "BEEF-vdW": -1.29}, "energy_per_area_in_rev-vdW-DF2_eV_per_nm²": -4.6, "change_of_work_function_eV": {"rev-vdW-DF2": 2.07, "r²SCAN+rVV10": 2.14, "optB88-vdW": 2.1, "BEEF-vdW": 2.16}, "tilt_of_each_tail_degrees": [25, 23], "thickness_Å": 15.1, "gauche_bonds_within_the_cell's_tails": 0, "each_molecule's_bonds_to_the_face_Å": ["S–Mg 2.58", "S–Mg 2.74"], "packings_relaxed_with_the_potential": 460, "DFT's_other_packings_above_it_eV_per_molecule": [0.1, 0.24], "notes_on_the_results": {"doubts": ["Protons moved as it relaxed. In each cell the molecules have given 1 to the face, where by the equation they give 2. The values are of the relaxed structure."]}}, {"molecules_per_nm²": 3.25, "area_per_molecule_Å²": 30.8, "molecules_in_the_cell": 2, "k_points": "2×3", "energy_of_the_equation_per_molecule_eV": {"rev-vdW-DF2": -1.13, "r²SCAN+rVV10": -1.37, "optB88-vdW": -1.64, "BEEF-vdW": -1.16}, "energy_per_area_in_rev-vdW-DF2_eV_per_nm²": -3.7, "change_of_work_function_eV": {"rev-vdW-DF2": 1.72, "r²SCAN+rVV10": 1.78, "optB88-vdW": 1.74, "BEEF-vdW": 1.8}, "tilt_of_each_tail_degrees": [32, 35], "thickness_Å": 14.1, "gauche_bonds_within_the_cell's_tails": 0, "each_molecule's_bonds_to_the_face_Å": ["S–Mg 2.75", "S–Mg 2.65"], "packings_relaxed_with_the_potential": 390, "DFT's_other_packings_above_it_eV_per_molecule": [0.05, 0.05], "notes_on_the_results": {"doubts": ["Protons moved as it relaxed. In each cell the molecules have given 1 to the face, where by the equation they give 2. The values are of the relaxed structure."]}}, {"molecules_per_nm²": 2.84, "area_per_molecule_Å²": 35.2, "molecules_in_the_cell": 1, "k_points": "3×3", "energy_of_the_equation_per_molecule_eV": {"rev-vdW-DF2": -1.16, "r²SCAN+rVV10": -1.33, "optB88-vdW": -1.72, "BEEF-vdW": -1.16}, "energy_per_area_in_rev-vdW-DF2_eV_per_nm²": -3.3, "change_of_work_function_eV": {"rev-vdW-DF2": -0.18, "r²SCAN+rVV10": -0.21, "optB88-vdW": -0.18, "BEEF-vdW": -0.16}, "tilt_of_each_tail_degrees": [44], "thickness_Å": 12.3, "gauche_bonds_within_the_cell's_tails": 1, "each_molecule's_bonds_to_the_face_Å": ["S–Mg 2.77"], "packings_relaxed_with_the_potential": 203, "DFT's_other_packings_above_it_eV_per_molecule": [0.07, 0.16], "doubts": ["Some of these results are doubtful; see the notes after them."], "notes_on_the_results": {"doubts": ["Protons moved as it relaxed. In each cell the molecules have given none to the face, where by the equation they give 1. The values are of the relaxed structure."]}}], "between_the_densities": {"molecules_per_nm²_with_the_lowest_energy_per_molecule": {"rev-vdW-DF2": 3.79, "r²SCAN+rVV10": 3.79, "optB88-vdW": 3.79, "BEEF-vdW": 3.79}, "one_density_is_within_0.05_eV_of_the_lowest_in_every_method": true, "energy_of_each_added_molecule_eV": {"from 2.84 to 3.25 per nm²": {"rev-vdW-DF2": -0.9, "r²SCAN+rVV10": -1.6, "optB88-vdW": -1.1, "BEEF-vdW": -1.1}, "from 3.25 to 3.79 per nm²": {"rev-vdW-DF2": -1.8, "r²SCAN+rVV10": -2.3, "optB88-vdW": -2.8, "BEEF-vdW": -2.0}}, "note": "An added molecule's energy is a small difference between two layers, which magnifies their errors several times."}, "structure_of_one_layer": {"molecules_per_nm²": 3.25, "cell_Å": [[-8.899, 2.966, 0.0], [-2.966, -5.933, 0.0], [0.0, 0.0, 36.0]], "atoms_Å": ["Mg -2.98 -2.97 1.04 held", "O -7.43 -1.49 1.00 held", "Mg -7.44 -1.50 3.14", "O -2.98 -2.97 3.15", "Mg -3.05 -3.02 5.24", "O -7.40 -1.49 5.26", "Mg -2.98 -0.01 1.04 held", "O -7.43 1.48 1.00 held", "Mg -7.43 1.49 3.16", "O -2.98 -0.02 3.15", "Mg -3.04 0.04 5.23", "O -7.44 1.46 5.25", "Mg -8.92 -0.01 1.04 held", "O -4.47 -1.49 1.00 held", "Mg -4.47 -1.49 3.13", "O -8.93 0.00 3.15", "Mg -8.85 -0.07 5.25", "O -4.47 -1.49 5.29", "Mg -0.02 -0.01 1.04 held", "O -4.47 1.48 1.00 held", "Mg -4.48 1.49 3.14", "O -0.03 -0.01 3.18", "Mg 0.07 0.06 5.40", "O -4.47 1.48 5.27", "Mg -5.95 -0.01 1.04 held", "O -1.50 -1.49 1.00 held", "Mg -1.49 -1.49 3.11", "O -5.95 -0.01 3.13", "Mg -5.95 -0.00 5.24", "O -1.60 -1.52 5.32", "Mg -8.92 -2.97 1.04 held", "O -4.47 -4.46 1.00 held", "Mg -4.46 -4.47 3.14", "O -8.92 -2.97 3.15", "Mg -8.90 -2.98 5.37", "O -4.49 -4.47 5.29", "Mg -5.95 -2.97 1.04 held", "O -10.40 -1.49 1.00 held", "Mg -10.39 -1.50 3.16", "O -5.94 -2.98 3.14", "Mg -5.96 -2.97 5.24", "O -10.39 -1.44 5.28", "S -8.87 -2.87 8.12", "C -7.35 -1.96 8.59", "C -7.55 -1.22 9.91", "C -6.23 -0.81 10.54", "F -5.56 0.12 9.76", "F -5.39 -1.90 10.66", "C -6.44 -0.20 11.97", "F -6.95 -1.21 12.75", "F -7.37 0.79 11.88", "C -5.16 0.39 12.68", "F -4.10 -0.43 12.44", "F -4.90 1.61 12.12", "C -5.34 0.54 14.23", "F -5.41 -0.71 14.77", "F -6.51 1.20 14.47", "C -4.19 1.33 14.96", "F -2.99 0.74 14.64", "F -4.19 2.61 14.50", "C -4.29 1.37 16.53", "F -5.40 2.10 16.87", "F -4.44 0.11 17.02", "C -3.03 2.01 17.22", "F -2.61 3.11 16.54", "F -2.03 1.08 17.24", "C -3.28 2.45 18.70", "F -3.84 1.45 19.42", "F -2.08 2.76 19.26", "F -4.07 3.54 18.76", "H -7.06 -1.28 7.78", "H -6.58 -2.75 8.69", "H -8.07 -1.87 10.64", "H -8.16 -0.32 9.76", "S -9.15 2.01 7.83", "C -10.57 2.82 8.69", "C -10.43 2.89 10.21", "C -9.30 3.78 10.70", "F -9.31 4.99 10.03", "F -8.06 3.22 10.48", "C -9.38 4.07 12.23", "F -9.64 2.89 12.87", "F -10.44 4.93 12.45", "C -8.10 4.69 12.87", "F -7.15 3.71 12.98", "F -7.61 5.67 12.04", "C -8.33 5.31 14.29", "F -9.20 4.52 14.98", "F -8.89 6.55 14.14", "C -7.02 5.45 15.12", "F -6.69 4.22 15.61", "F -6.02 5.89 14.30", "C -7.13 6.46 16.32", "F -6.99 7.72 15.83", "F -8.37 6.34 16.90", "C -6.05 6.21 17.43", "F -4.85 5.95 16.84", "F -6.43 5.14 18.18", "C -5.84 7.41 18.41", "F -7.01 7.78 18.97", "F -4.99 7.01 19.39", "F -5.29 8.47 17.79", "H -11.49 2.26 8.48", "H -10.70 3.84 8.27", "H -10.27 1.88 10.63", "H -11.36 3.29 10.64", "H -6.76 4.10 8.22", "H -1.26 -1.42 6.33"]}, "run_times": ["rev-vdW-DF2 relaxation of a molecule in VASP, with the learned potential PET-MAD-S choosing the steps, 2 runs (33 atoms): 560 to 885 s each on 32 vCPUs (AMD EPYC).", "single points of a molecule in VASP, in rev-vdW-DF2, optB88-vdW, BEEF-vdW (33 atoms): 979 s on 32 vCPUs (AMD EPYC).", "single points of a molecule in VASP, in r²SCAN+rVV10 (33 atoms): 434 s on 32 vCPUs (AMD EPYC).", "search over packings with the learned potential PET-MAD-S and D3, 12 runs (54 to 108 atoms): 350 to 828 s each on 32 vCPUs (AMD EPYC, Intel Xeon).", "rev-vdW-DF2 relaxation in VASP, with the learned potential PET-MAD-S choosing the steps, 9 runs (57 to 108 atoms): 235 to 834 s each on 32 vCPUs (AMD EPYC, Intel Xeon).", "rev-vdW-DF2 relaxation in VASP, with the learned potential PET-MAD-S choosing the steps, 7 runs (24 to 42 atoms): 195 to 473 s each on 16 vCPUs (AMD EPYC).", "single points in VASP, in rev-vdW-DF2, optB88-vdW, BEEF-vdW, 3 runs (57 to 108 atoms): 254 to 556 s each on 32 vCPUs (AMD EPYC, Intel Xeon).", "single points in VASP, in r²SCAN+rVV10, 6 runs (24 to 108 atoms): 188 to 850 s each on 32 vCPUs (AMD EPYC, Intel Xeon).", "single points in VASP, in rev-vdW-DF2, with spin, 3 runs (57 to 108 atoms): 244 to 864 s each on 32 vCPUs (AMD EPYC).", "single points in VASP, in rev-vdW-DF2, optB88-vdW, BEEF-vdW, 3 runs (24 to 42 atoms): 595 to 1,028 s each on 16 vCPUs (AMD EPYC).", "search over packings with the learned potential PET-MAD-S and D3, 6 runs (33 to 57 atoms): 99 to 289 s each on 16 vCPUs (AMD EPYC, Intel Xeon)."]}